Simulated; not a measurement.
{"formula": "LaMgZn5", "space_group": "Pnma", "property": "Bader charges", "method": {"name": "r²SCAN, with Bader's analysis of the density", "program": "our DFT code", "known_error": "In our tests on over 100 crystals, our DFT code's and VASP's mean charges of an element differed by 0.01 e in the median, and by about 0.3 e at most, in perchlorates, where our DFT code's match a calculation with all the electrons."}, "notes": ["Sites are numbered by element in the order of the structure's list, and are given only where an element's atoms differ by 0.05 e or more.", "A Bader charge is not an oxidation state: in a salt it's usually smaller, and in an alloy it also counts how the atoms share the space.", "Our own script averages the atoms' charges, and gives any maximum of the density on a bond between two like atoms of a non-metal or metalloid to those atoms.", "Electrons between the atoms, as in an electride, count as an atom's unless the density has a maximum there."], "structure": {"cell": {"a": 8.863, "b": 5.212, "c": 11.001}, "sites": [["La", "4c", 0.2349, 0.25, 0.0584], ["Mg", "4c", 0.3603, 0.25, 0.3593], ["Zn", "4c", 0.0774, 0.25, 0.5219], ["Zn", "4c", 0.1972, 0.25, 0.7436], ["Zn", "4c", 0.4565, 0.25, 0.6081], ["Zn", "8d", 0.0685, 0.0092, 0.3138]], "relaxed_in": "r²SCAN", "starting_structure": "a guess, made by putting other elements into another crystal's structure, and relaxing or resizing it with learned potentials"}, "values": {"mean_charges_e": {"La": 1.32, "Mg": 1.5, "Zn": -0.56}, "charges_of_unlike_sites_e": {"Zn1": -0.44, "Zn2": -0.56, "Zn3": -0.86, "Zn4": -0.48}, "mean_basin_volumes_Å3": {"La": 23.0, "Mg": 7.0, "Zn": 19.4}}, "ground_state": {"method": "r²SCAN", "program": "our DFT code", "energy_above_hull_meV_per_atom": 0, "magnetic_order": "none"}, "run_times": {"this_property": ["Our DFT code, r²SCAN single point with Bader charges (28 atoms, 168 k-points): 72 s on 16 vCPUs (Intel Xeon)."]}}